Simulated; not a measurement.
{"series": "Adsorption of GeH4 on layered materials", "what_changes": "the material", "about": "These values are gathered from the members' own records, and the series may have further members that aren't given here. A pair of members is compared in the methods that have both. The methods disagree on it if two put it in opposite orders, each by more than any stated margin, and it's otherwise too close to tell if one is within that margin. Signs are counted likewise. A percentage is null where the mean size is within the margin. Agreement between methods doesn't show that they're right.", "quantities": [{"quantity": "adsorption energy, in eV", "methods_and_checks": ["Plane-wave PAW DFT, with one adsorbate in a periodic slab's cell. A learned potential proposed the poses, r²SCAN+rVV10 relaxed the best, and the other functionals took its lowest structure, which they relaxed again on metals and left as it was elsewhere, so another form may be lower in them. Each value is for the lowest structure found in which the adsorbate stays whole, counted from the clean slab and the free adsorbate, and is negative for binding. A member that reacted in every start, or in effect in its lowest structure, is missing. Reactions weren't searched for and no barrier was calculated, so a member with no remark on a lower product may be only metastable too. Members can also differ in their cell, as each one's coverage shows, and unlike surfaces in their slab's thickness and in how fully they're ended."], "members": [{"member": "a free sheet of graphene", "note": "0.8 per nm²; no bond to the surface; its class is unchecked against measurements", "r²SCAN+rVV10": -0.21, "rev-vdW-DF2": -0.21, "RPBE-D3": -0.2}, {"member": "a free monolayer of h-BN", "note": "0.7 per nm²; no bond to the surface; its class is unchecked against measurements", "r²SCAN+rVV10": -0.2, "rev-vdW-DF2": -0.19, "RPBE-D3": -0.2, "HSE06-D3": -0.25, "ωB97M-V": -0.24}, {"member": "a free monolayer of MoS₂", "note": "0.7 per nm²; no bond to the surface; its class is unchecked against measurements", "r²SCAN+rVV10": -0.18, "rev-vdW-DF2": -0.19, "RPBE-D3": -0.22, "HSE06-D3": -0.32, "ωB97M-V": -0.23}, {"member": "a free monolayer of WS₂", "note": "0.7 per nm²; no bond to the surface; its class is unchecked against measurements", "r²SCAN+rVV10": -0.18, "rev-vdW-DF2": -0.19, "RPBE-D3": -0.23, "HSE06-D3": -0.33, "ωB97M-V": -0.23}, {"member": "a free monolayer of WSe₂", "note": "0.7 per nm²; no bond to the surface; its class is unchecked against measurements", "r²SCAN+rVV10": -0.19, "rev-vdW-DF2": -0.18, "RPBE-D3": -0.25, "HSE06-D3": -0.34, "ωB97M-V": -0.24}], "agreement": {"margin": 0.05, "all methods": {"on_each_member's_sign": {"agree": 5, "disagree": 0}, "on_each_pair's_order": {"agree": 0, "disagree": 0, "too_close_to_tell": 10}}, "rev-vdW-DF2 against r²SCAN+rVV10": {"on_each_member's_sign": {"agree": 5, "disagree": 0}, "on_each_pair's_order": {"agree": 0, "disagree": 0, "too_close_to_tell": 10}, "mean_difference": 0.0, "mean_absolute_difference_as_percent_of_the_mean_size": 4.2, "mean_absolute_difference_in_changes_between_members_as_percent_of_their_mean_size": null}, "RPBE-D3 against r²SCAN+rVV10": {"on_each_member's_sign": {"agree": 5, "disagree": 0}, "on_each_pair's_order": {"agree": 0, "disagree": 0, "too_close_to_tell": 10}, "mean_difference": -0.028, "mean_absolute_difference_as_percent_of_the_mean_size": 16.7, "mean_absolute_difference_in_changes_between_members_as_percent_of_their_mean_size": null}, "HSE06-D3 against r²SCAN+rVV10": {"on_each_member's_sign": {"agree": 4, "disagree": 0}, "on_each_pair's_order": {"agree": 0, "disagree": 0, "too_close_to_tell": 6}, "mean_difference": -0.123, "mean_absolute_difference_as_percent_of_the_mean_size": 65.3, "mean_absolute_difference_in_changes_between_members_as_percent_of_their_mean_size": null}, "ωB97M-V against r²SCAN+rVV10": {"on_each_member's_sign": {"agree": 4, "disagree": 0}, "on_each_pair's_order": {"agree": 0, "disagree": 0, "too_close_to_tell": 6}, "mean_difference": -0.0475, "mean_absolute_difference_as_percent_of_the_mean_size": 25.3, "mean_absolute_difference_in_changes_between_members_as_percent_of_their_mean_size": null}}}]}